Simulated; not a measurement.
{"series": "Adsorption of ethyl compounds, EtX, on bare AlN(10-10)", "what_changes": "the head group X", "about": "These values are gathered from the members' own records, and the series may have further members that aren't given here. A pair of members is compared in the methods that have both. The methods disagree on it if two put it in opposite orders, each by more than any stated margin, and it's otherwise too close to tell if one is within that margin. Signs are counted likewise. A percentage is null where the mean size is within the margin. Agreement between methods doesn't show that they're right.", "quantities": [{"quantity": "adsorption energy, in eV", "methods_and_checks": ["Plane-wave PAW DFT, with one adsorbate in a periodic slab's cell. A learned potential proposed the poses, r²SCAN+rVV10 relaxed the best, and the other functionals took its lowest structure, which they relaxed again on metals and left as it was elsewhere, so another form may be lower in them. Each value is for the lowest structure found in which the adsorbate stays whole, counted from the clean slab and the free adsorbate, and is negative for binding. A member that reacted in every start, or in effect in its lowest structure, is missing. Reactions weren't searched for and no barrier was calculated, so a member with no remark on a lower product may be only metastable too. Members can also differ in their cell, as each one's coverage shows, and unlike surfaces in their slab's thickness and in how fully they're ended."], "members": [{"member": "C2H6", "note": "1.1 per nm²; C partly bonded to the surface's Al at 2.55 Å; its class is unchecked against measurements", "r²SCAN+rVV10": -0.51, "rev-vdW-DF2": -0.41, "RPBE-D3": -0.42, "HSE06-D3": -0.59, "ωB97M-V": -0.54}, {"member": "EtOH", "note": "1.1 per nm²; O bonded to the surface's Al at 1.90 Å; the search also met a lower product of a reaction, at -3.30 eV in r²SCAN+rVV10; its class is unchecked against measurements", "r²SCAN+rVV10": -1.75, "rev-vdW-DF2": -1.59, "RPBE-D3": -1.51, "HSE06-D3": -1.76, "ωB97M-V": -1.77}, {"member": "EtSH", "note": "1.1 per nm²; S bonded to the surface's Al at 2.43 Å; the search also met a lower product of a reaction, at -3.11 eV in r²SCAN+rVV10; its class is unchecked against measurements", "r²SCAN+rVV10": -1.42, "rev-vdW-DF2": -1.31, "RPBE-D3": -1.36, "HSE06-D3": -1.55, "ωB97M-V": -1.41}], "agreement": {"margin": 0.05, "all methods": {"on_each_member's_sign": {"agree": 3, "disagree": 0}, "on_each_pair's_order": {"agree": 3, "disagree": 0}}, "rev-vdW-DF2 against r²SCAN+rVV10": {"on_each_member's_sign": {"agree": 3, "disagree": 0}, "on_each_pair's_order": {"agree": 3, "disagree": 0}, "mean_difference": 0.123, "mean_absolute_difference_as_percent_of_the_mean_size": 10.1, "mean_absolute_difference_in_changes_between_members_as_percent_of_their_mean_size": 4.8}, "RPBE-D3 against r²SCAN+rVV10": {"on_each_member's_sign": {"agree": 3, "disagree": 0}, "on_each_pair's_order": {"agree": 3, "disagree": 0}, "mean_difference": 0.13, "mean_absolute_difference_as_percent_of_the_mean_size": 10.6, "mean_absolute_difference_in_changes_between_members_as_percent_of_their_mean_size": 14.5}, "HSE06-D3 against r²SCAN+rVV10": {"on_each_member's_sign": {"agree": 3, "disagree": 0}, "on_each_pair's_order": {"agree": 3, "disagree": 0}, "mean_difference": -0.0733, "mean_absolute_difference_as_percent_of_the_mean_size": 6.0, "mean_absolute_difference_in_changes_between_members_as_percent_of_their_mean_size": 9.7}, "ωB97M-V against r²SCAN+rVV10": {"on_each_member's_sign": {"agree": 3, "disagree": 0}, "on_each_pair's_order": {"agree": 3, "disagree": 0}, "mean_difference": -0.0133, "mean_absolute_difference_as_percent_of_the_mean_size": 1.6, "mean_absolute_difference_in_changes_between_members_as_percent_of_their_mean_size": 3.2}}}]}